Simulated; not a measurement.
{"material": "P-3m1 La₂O₂S(01-11) on Pnma Sr₂Si(001)", "family": "junctions of semiconductors and insulators", "design": {"substrate": "Sr2Si", "film": "La2O2S", "fit": 1}, "method": "One abrupt interface between two stoichiometric slabs in vacuum, at 0 K, with the film strained to the substrate. Indices are on the axes of each space group's standard setting. Each crystal was relaxed beforehand in r²SCAN+rVV10 in VASP. The learned potential PET-MAD ranked its faces and endings, and with D3 chose the arrangement, and but for magnetic metals and some other magnets set the film's thinning and inner displacements and each slab's far face, which DFT holds as they are. r²SCAN+rVV10 in our DFT code (PAW, 480 eV, dipole correction) relaxed up to 6 Å on each side of the interface, and the same atoms of each slab alone, for up to three pairs of endings. The values are those of the pair with the highest work of separation less the cost of its two cuts, which is the potential's less what the bare slabs gain in DFT. Band edges are those of the unstrained bulk crystals in HSE06, plus any spin–orbit shift from r²SCAN in VASP, lined up by the atoms' potentials in each slab's middle, and followed to the interface along any field there.", "check_against_measurements": {"summary": "The valence offsets were compared with published measurements on 103 pairs, whatever face was measured, and the conduction offsets on 40, many of them derived from measured gaps. They were 0.91 and 0.93 eV off (root mean square). Half of the valence offsets were within 0.38 eV, but 19 missed by over 1 eV, and the worst by 3.9 eV. Sorted afterwards, those with a face that is said to be made neutral by a partly filled plane, or with a warning of a field, did no better than predicting no change, and those with a gap of over 6 eV were about 1.2 eV off. The work and the dipole are unchecked. About a fifth of the library was added after this comparison: most of its magnets, ordered alloys and semimetals, every crystal of over 24 atoms, and those with Pr, Nd or a noble gas.", "properties": {"valence offset": {"bar": "missed, with a mean error in a change of 0.92 eV, against a bar of 0.35 and 1.76 for predicting no change", "least_change_taken_as_resolved": "0.95 eV"}, "conduction offset": {"bar": "missed, with a mean error in a change of 0.70 eV, against a bar of 0.35 and 1.42 for predicting no change", "least_change_taken_as_resolved": "0.95 eV"}}}, "warnings": ["Nothing tests how far the two crystals would react in time, or whether this interface could be grown. Other faces, endings or oxygen contents can give very different values."], "caution": "Some of these results are doubtful; see the notes after them.", "substrate": {"formula": "Sr2Si", "space_group": "Pnma", "lattice_lengths_A": [8.091, 5.12, 9.56], "face": "(001)", "cells_in_the_ending": 1, "outer_planes_before_relaxing": "Sr, SrSi at 0.8 Å, SrSi at 2.5 Å", "on_the_relaxed_bare_face": "each element's outermost atom lies at a depth of 0.0 Å for Sr and 0.8 Å for Si", "hse06_gap_eV": 0.79, "r2scan_rvv10_gap_without_spin_orbit_coupling_eV": 0.59, "spin_orbit_coupling_included": true, "bare_ionisation_energy_eV": 2.72, "bare_electron_affinity_eV": 1.93}, "film": {"formula": "La2O2S", "space_group": "P-3m1", "lattice_lengths_A": [4.042, 4.042, 6.931], "face": "(01-11)", "cells_in_the_ending": 1, "outer_planes_before_relaxing": "O, LaS at 0.8 Å, La at 1.1 Å, O at 1.8 Å", "on_the_relaxed_bare_face": "each element's outermost atom lies at a depth of 0.0 Å for O, 0.6 Å for La and 0.6 Å for S", "note": "The lattice lengths are the unstrained crystal's, and the bare levels the strained film's.", "hse06_gap_eV": 4.08, "r2scan_rvv10_gap_without_spin_orbit_coupling_eV": 3.34, "spin_orbit_coupling_included": true, "bare_ionisation_energy_eV": 5.69, "bare_electron_affinity_eV": 1.61}, "fit": "4 cells of La₂O₂S(01-11) on 3 of Sr₂Si(001), with [2-1-10] along [100], in 124.3 Å² and 210 atoms; the film is strained by +0.1% and −1.1% in the plane and +0.5% along its normal", "values": {"valence_offset_eV": -2.81, "conduction_offset_eV": 0.48, "work_of_separation_J_per_m2": 0.64, "shortest_distance_across_A": 2.39, "interface_dipole_eV": 0.15, "alignment": "straddling (type I), with the lower conduction edge in Sr₂Si and the higher valence edge in Sr₂Si"}, "standard_errors": {}, "definitions": {"valence_offset_eV": "The film's valence edge less the substrate's.", "conduction_offset_eV": "The film's conduction edge less the substrate's.", "work_of_separation_J_per_m2": "The energy to part the interface into two relaxed slabs, with the film still strained.", "shortest_distance_across_A": "The shortest distance between an atom of the substrate and one of the film.", "interface_dipole_eV": "How far joining raises the film's levels against the substrate's, from where a common vacuum level puts them."}, "search": ["the learned potential PET-MAD, with D3's dispersion, relaxed 32 placings, and has a work of separation of 0.73 J/m² for this one", "Sr₂Si ends, before relaxing and in one cell of its face, in Sr, SrSi at 0.8 Å, SrSi at 2.5 Å", "La₂O₂S ends, before relaxing and in one cell of its face, in O, LaS at 0.8 Å, La at 1.1 Å, O at 1.8 Å"], "other_endings": [], "bonding": "shortest distance across 2.39 Å (O–Sr, the film's atom first); contacts within 1.17 times their covalent radii and 0.7 Å of both atoms' shortest: O–Sr 1.6 per nm² at 2.39–2.42 Å, S–Sr 4.0 per nm² at 3.00–3.35 Å, La–Sr 1.6 per nm² at 3.32–3.71 Å, La–Si 3.2 per nm² at 3.55–3.66 Å", "structure": {"cell_A": [[0.0, 8.091, 0.0], [-15.361, 0.0, 0.0], [0.0, 0.0, 56.0]], "symbols": "Sr Si Sr Sr Si Sr Sr Si Sr Sr Si Sr Sr Si Sr Sr Si Sr Sr Si Sr Sr Si Sr Sr Si Sr Sr Si Sr Sr Si Sr Sr Si Sr Sr Si Sr Sr Si Sr Sr Si Sr Sr Si Sr Sr Si Sr Sr Si Sr Sr Si Sr Sr Si Sr Sr Si Sr Sr Si Sr Sr Si Sr Sr Si Sr Sr Si Sr Sr Si Sr Sr Si Sr Sr Si Sr Sr Si Sr Sr Si Sr O La S La O O La S La O O La S La O O La S La O O La S La O O La S La O O La S La O O La S La O O La S La O O La S La O O La S La O O La S La O O La S La O O La S La O O La S La O O La S La O O La S La O O La S La O O La S La O O La S La O O La S La O O La S La O O La S La O O La S La O", "substrate_atoms": 90, "positions_from_the_learned_potential_A": [[-6.4, 3.73, 7.31], [-8.96, 2.08, 8.09], [-8.97, 7.06, 7.94], [-6.4, 1.16, 9.68], [-6.41, 6.07, 9.73], [-8.96, 4.01, 10.52], [-8.96, 8.0, 11.97], [-6.4, 2.05, 12.68], [-6.4, 5.27, 12.92], [-8.96, 2.82, 14.41], [-8.96, 6.04, 14.65], [-6.4, 0.15, 15.34], [-6.4, 4.2, 16.77], [-8.96, 1.99, 17.46], [-8.96, 6.86, 17.7], [-6.4, 1.23, 19.19], [-6.4, 6.1, 19.43], [-8.96, 3.89, 20.12], [-8.96, 7.94, 21.55], [-6.4, 2.05, 22.24], [-6.4, 5.27, 22.48], [-8.96, 2.82, 23.97], [-8.96, 6.04, 24.21], [-6.42, 0.08, 25.0], [-6.42, 4.03, 26.24], [-8.97, 1.95, 27.12], [-9.06, 6.89, 27.31], [-6.45, 0.8, 29.11], [-6.36, 5.95, 28.58], [-8.64, 4.15, 29.49], [-1.28, 3.73, 7.31], [-3.84, 2.08, 8.09], [-3.85, 7.06, 7.94], [-1.28, 1.16, 9.68], [-1.29, 6.07, 9.73], [-3.84, 4.01, 10.52], [-3.84, 8.0, 11.97], [-1.28, 2.05, 12.68], [-1.28, 5.27, 12.92], [-3.84, 2.82, 14.41], [-3.84, 6.04, 14.65], [-1.28, 0.15, 15.34], [-1.28, 4.2, 16.77], [-3.84, 1.99, 17.46], [-3.84, 6.86, 17.7], [-1.28, 1.23, 19.19], [-1.28, 6.1, 19.43], [-3.84, 3.89, 20.12], [-3.84, 7.94, 21.55], [-1.28, 2.05, 22.24], [-1.28, 5.27, 22.48], [-3.84, 2.82, 23.97], [-3.84, 6.04, 24.21], [-1.26, 0.12, 24.96], [-1.24, 4.18, 26.24], [-3.84, 1.94, 26.98], [-3.84, 6.98, 27.16], [-1.18, 1.12, 28.85], [-1.35, 6.1, 28.72], [-3.85, 4.15, 29.15], [-11.52, 3.73, 7.31], [-14.08, 2.08, 8.09], [-14.09, 7.06, 7.94], [-11.52, 1.16, 9.68], [-11.53, 6.07, 9.73], [-14.08, 4.01, 10.52], [-14.08, 8.0, 11.97], [-11.52, 2.05, 12.68], [-11.52, 5.27, 12.92], [-14.08, 2.82, 14.41], [-14.08, 6.04, 14.65], [-11.52, 0.15, 15.34], [-11.52, 4.2, 16.77], [-14.08, 1.99, 17.46], [-14.08, 6.86, 17.7], [-11.52, 1.23, 19.19], [-11.52, 6.1, 19.43], [-14.08, 3.89, 20.12], [-14.08, 7.94, 21.55], [-11.52, 2.05, 22.24], [-11.52, 5.27, 22.48], [-14.08, 2.82, 23.97], [-14.08, 6.04, 24.21], [-11.52, 0.15, 24.91], [-11.54, 4.09, 26.48], [-14.06, 2.01, 27.04], [-13.99, 6.92, 27.33], [-11.55, 1.29, 29.05], [-11.51, 5.9, 29.33], [-14.49, 4.26, 29.61], [-10.8, 7.89, 48.69], [-9.72, 5.86, 48.15], [-7.39, 7.88, 48.11], [-12.86, 7.89, 47.72], [-11.83, 5.87, 46.97], [-9.2, 5.86, 45.81], [-8.11, 7.89, 45.07], [-13.56, 7.89, 44.85], [-11.32, 5.86, 44.67], [-10.24, 7.88, 43.96], [-7.64, 7.91, 42.67], [-14.23, 7.9, 41.91], [-12.0, 5.87, 41.74], [-9.76, 7.88, 41.57], [-8.68, 5.86, 40.81], [-13.76, 7.91, 39.53], [-12.67, 5.88, 38.77], [-10.44, 7.89, 38.6], [-8.2, 5.86, 38.43], [-14.79, 5.86, 37.67], [-12.21, 5.87, 36.38], [-11.15, 7.9, 35.68], [-8.89, 5.88, 35.48], [-14.28, 5.86, 35.24], [-13.31, 7.98, 34.53], [-10.57, 8.01, 33.37], [-9.7, 5.91, 32.73], [-7.42, 3.86, 32.15], [-12.77, 7.8, 32.23], [-11.96, 5.84, 32.97], [-3.12, 1.82, 48.69], [-2.04, 7.89, 48.15], [-15.07, 1.82, 48.11], [-5.18, 1.82, 47.72], [-4.15, 7.89, 46.97], [-1.52, 7.88, 45.81], [-0.43, 1.82, 45.07], [-5.88, 1.82, 44.85], [-3.64, 7.88, 44.67], [-2.56, 1.81, 43.96], [-15.32, 1.84, 42.67], [-6.55, 1.84, 41.91], [-4.32, 7.89, 41.74], [-2.08, 1.81, 41.57], [-0.99, 7.88, 40.81], [-6.07, 1.84, 39.53], [-4.99, 7.9, 38.77], [-2.75, 1.82, 38.6], [-0.52, 7.88, 38.43], [-7.11, 7.88, 37.67], [-4.53, 7.89, 36.38], [-3.42, 1.82, 35.71], [-1.21, 7.87, 35.39], [-6.66, 7.89, 35.32], [-5.57, 1.84, 34.6], [-2.9, 1.84, 33.35], [-1.95, 7.84, 32.49], [-15.03, 5.76, 32.28], [-5.04, 1.87, 32.36], [-4.08, 8.0, 31.62], [-10.8, 3.84, 48.69], [-9.72, 1.82, 48.15], [-7.39, 3.84, 48.11], [-12.86, 3.84, 47.72], [-11.83, 1.82, 46.97], [-9.2, 1.82, 45.81], [-8.11, 3.84, 45.07], [-13.56, 3.84, 44.85], [-11.32, 1.81, 44.67], [-10.24, 3.83, 43.96], [-7.64, 3.86, 42.67], [-14.23, 3.86, 41.91], [-12.0, 1.82, 41.74], [-9.76, 3.84, 41.57], [-8.68, 1.81, 40.81], [-13.76, 3.86, 39.53], [-12.67, 1.84, 38.77], [-10.44, 3.84, 38.6], [-8.2, 1.81, 38.43], [-14.79, 1.81, 37.67], [-12.2, 1.81, 36.42], [-11.12, 3.83, 35.71], [-8.86, 1.82, 35.5], [-14.37, 1.8, 35.38], [-13.27, 3.72, 34.59], [-10.54, 3.69, 33.38], [-9.54, 1.78, 32.63], [-7.37, 7.97, 32.12], [-12.65, 3.79, 32.36], [-11.62, 1.76, 31.43], [-3.12, 5.86, 48.69], [-2.04, 3.84, 48.15], [-15.07, 5.86, 48.11], [-5.18, 5.86, 47.72], [-4.15, 3.84, 46.97], [-1.52, 3.84, 45.81], [-0.43, 5.86, 45.07], [-5.88, 5.86, 44.85], [-3.64, 3.84, 44.67], [-2.56, 5.86, 43.96], [-15.32, 5.88, 42.67], [-6.55, 5.88, 41.91], [-4.32, 3.84, 41.74], [-2.08, 5.86, 41.57], [-0.99, 3.83, 40.81], [-6.07, 5.88, 39.53], [-4.99, 3.86, 38.77], [-2.75, 5.87, 38.6], [-0.52, 3.84, 38.43], [-7.11, 3.83, 37.67], [-4.53, 3.88, 36.37], [-3.47, 5.88, 35.64], [-1.21, 3.87, 35.44], [-6.66, 3.87, 35.32], [-5.61, 5.89, 34.47], [-2.99, 5.89, 33.26], [-1.92, 3.89, 32.61], [-15.22, 1.89, 31.58], [-5.15, 5.96, 32.08], [-4.0, 3.83, 31.5]], "relaxed_positions_A": [[-6.4, 3.73, 7.31], [-8.96, 2.08, 8.09], [-8.97, 7.06, 7.94], [-6.4, 1.16, 9.68], [-6.41, 6.07, 9.73], [-8.96, 4.01, 10.52], [-8.96, 8.0, 11.97], [-6.4, 2.05, 12.68], [-6.4, 5.27, 12.92], [-8.96, 2.82, 14.41], [-8.96, 6.04, 14.65], [-6.4, 0.15, 15.34], [-6.4, 4.2, 16.77], [-8.96, 1.99, 17.46], [-8.96, 6.86, 17.7], [-6.4, 1.23, 19.19], [-6.4, 6.1, 19.43], [-8.96, 3.89, 20.12], [-8.96, 7.94, 21.55], [-6.4, 2.05, 22.24], [-6.4, 5.27, 22.48], [-8.96, 2.82, 23.97], [-8.96, 6.04, 24.21], [-6.41, 0.09, 24.97], [-6.4, 4.07, 26.2], [-8.97, 1.96, 27.12], [-9.08, 6.89, 27.3], [-6.5, 0.8, 29.06], [-6.37, 5.96, 28.6], [-8.63, 4.15, 29.45], [-1.28, 3.73, 7.31], [-3.84, 2.08, 8.09], [-3.85, 7.06, 7.94], [-1.28, 1.16, 9.68], [-1.29, 6.07, 9.73], [-3.84, 4.01, 10.52], [-3.84, 8.0, 11.97], [-1.28, 2.05, 12.68], [-1.28, 5.27, 12.92], [-3.84, 2.82, 14.41], [-3.84, 6.04, 14.65], [-1.28, 0.15, 15.34], [-1.28, 4.2, 16.77], [-3.84, 1.99, 17.46], [-3.84, 6.86, 17.7], [-1.28, 1.23, 19.19], [-1.28, 6.1, 19.43], [-3.84, 3.89, 20.12], [-3.84, 7.94, 21.55], [-1.28, 2.05, 22.24], [-1.28, 5.27, 22.48], [-3.84, 2.82, 23.97], [-3.84, 6.04, 24.21], [-1.27, 0.14, 24.92], [-1.26, 4.21, 26.22], [-3.84, 1.96, 26.97], [-3.84, 7.0, 27.16], [-1.17, 1.14, 28.83], [-1.34, 6.1, 28.76], [-3.85, 4.16, 29.11], [-11.52, 3.73, 7.31], [-14.08, 2.08, 8.09], [-14.09, 7.06, 7.94], [-11.52, 1.16, 9.68], [-11.53, 6.07, 9.73], [-14.08, 4.01, 10.52], [-14.08, 8.0, 11.97], [-11.52, 2.05, 12.68], [-11.52, 5.27, 12.92], [-14.08, 2.82, 14.41], [-14.08, 6.04, 14.65], [-11.52, 0.15, 15.34], [-11.52, 4.2, 16.77], [-14.08, 1.99, 17.46], [-14.08, 6.86, 17.7], [-11.52, 1.23, 19.19], [-11.52, 6.1, 19.43], [-14.08, 3.89, 20.12], [-14.08, 7.94, 21.55], [-11.52, 2.05, 22.24], [-11.52, 5.27, 22.48], [-14.08, 2.82, 23.97], [-14.08, 6.04, 24.21], [-11.53, 0.17, 24.84], [-11.54, 4.08, 26.46], [-14.05, 2.03, 27.04], [-13.98, 6.94, 27.31], [-11.55, 1.31, 29.02], [-11.5, 5.86, 29.48], [-14.47, 4.25, 29.57], [-10.83, 7.89, 48.68], [-9.75, 5.87, 48.14], [-7.43, 7.89, 48.09], [-12.9, 7.89, 47.71], [-11.86, 5.87, 46.96], [-9.23, 5.87, 45.79], [-8.15, 7.89, 45.05], [-13.59, 7.89, 44.84], [-11.35, 5.87, 44.66], [-10.27, 7.89, 43.94], [-7.67, 7.91, 42.66], [-14.26, 7.91, 41.9], [-12.03, 5.87, 41.73], [-9.79, 7.89, 41.56], [-8.71, 5.86, 40.8], [-13.79, 7.91, 39.52], [-12.7, 5.89, 38.76], [-10.47, 7.9, 38.59], [-8.23, 5.86, 38.42], [-14.83, 5.86, 37.66], [-12.22, 5.87, 36.39], [-11.16, 7.89, 35.61], [-8.89, 5.88, 35.47], [-14.26, 5.86, 35.18], [-13.33, 8.01, 34.5], [-10.55, 8.03, 33.31], [-9.69, 5.92, 32.66], [-7.39, 3.86, 32.17], [-12.76, 7.79, 32.18], [-11.94, 5.86, 33.16], [-3.15, 1.82, 48.68], [-2.07, 7.89, 48.14], [-15.11, 1.82, 48.09], [-5.22, 1.82, 47.71], [-4.18, 7.89, 46.96], [-1.55, 7.89, 45.79], [-0.47, 1.82, 45.05], [-5.91, 1.82, 44.84], [-3.67, 7.89, 44.66], [-2.59, 1.82, 43.94], [-15.35, 1.85, 42.66], [-6.58, 1.84, 41.9], [-4.35, 7.9, 41.73], [-2.11, 1.82, 41.56], [-1.03, 7.89, 40.8], [-6.11, 1.85, 39.52], [-5.02, 7.91, 38.76], [-2.79, 1.83, 38.59], [-0.55, 7.89, 38.42], [-7.15, 7.89, 37.66], [-4.54, 7.9, 36.37], [-3.42, 1.83, 35.66], [-1.22, 7.87, 35.39], [-6.66, 7.9, 35.26], [-5.56, 1.85, 34.56], [-2.89, 1.85, 33.32], [-1.92, 7.83, 32.44], [-15.01, 5.76, 32.27], [-5.02, 1.87, 32.28], [-4.05, 7.99, 31.62], [-10.83, 3.85, 48.68], [-9.75, 1.82, 48.14], [-7.43, 3.85, 48.09], [-12.9, 3.85, 47.71], [-11.86, 1.83, 46.96], [-9.23, 1.82, 45.79], [-8.15, 3.85, 45.05], [-13.59, 3.85, 44.84], [-11.35, 1.82, 44.66], [-10.27, 3.84, 43.94], [-7.67, 3.87, 42.66], [-14.26, 3.87, 41.9], [-12.03, 1.83, 41.73], [-9.79, 3.84, 41.56], [-8.71, 1.82, 40.8], [-13.79, 3.87, 39.52], [-12.7, 1.84, 38.76], [-10.47, 3.85, 38.59], [-8.23, 1.82, 38.42], [-14.83, 1.82, 37.66], [-12.21, 1.81, 36.41], [-11.13, 3.85, 35.64], [-8.87, 1.82, 35.47], [-14.38, 1.81, 35.33], [-13.28, 3.72, 34.57], [-10.52, 3.68, 33.32], [-9.52, 1.78, 32.52], [-7.32, 7.98, 32.17], [-12.63, 3.83, 32.3], [-11.65, 1.77, 31.4], [-3.15, 5.87, 48.68], [-2.07, 3.85, 48.14], [-15.11, 5.87, 48.09], [-5.22, 5.87, 47.71], [-4.18, 3.85, 46.96], [-1.55, 3.85, 45.79], [-0.47, 5.87, 45.05], [-5.91, 5.87, 44.84], [-3.67, 3.84, 44.66], [-2.59, 5.86, 43.94], [-15.35, 5.89, 42.66], [-6.58, 5.89, 41.9], [-4.35, 3.85, 41.73], [-2.11, 5.86, 41.56], [-1.03, 3.84, 40.8], [-6.11, 5.89, 39.52], [-5.02, 3.87, 38.76], [-2.79, 5.87, 38.59], [-0.55, 3.84, 38.42], [-7.15, 3.84, 37.66], [-4.54, 3.87, 36.37], [-3.47, 5.89, 35.6], [-1.22, 3.88, 35.44], [-6.67, 3.87, 35.27], [-5.61, 5.88, 34.47], [-2.97, 5.89, 33.24], [-1.9, 3.89, 32.55], [-15.17, 1.89, 31.63], [-5.13, 5.96, 32.03], [-3.99, 3.84, 31.48]], "largest_force_eV_per_A": 0.029}, "notes_on_the_results": {"warnings": ["The joined cell has rearranged, moving an atom of O in La₂O₂S by 1.8 Å, and another search could end elsewhere."]}, "run_times": ["structure search with the learned potential PET-MAD and D3 (210 atoms): 373 s on 16 vCPUs (AMD EPYC).", "r²SCAN+rVV10 potentials and edges of a bulk crystal in our DFT code, 2 runs (5 to 12 atoms): 5 to 6 s each on 16 vCPUs (AMD EPYC).", "HSE06 band edges of a bulk crystal in our DFT code, 2 runs (5 to 12 atoms): 8 to 10 s each on 16 vCPUs (AMD EPYC).", "r²SCAN+rVV10 relaxation of a slab in our DFT code, 3 runs (90 to 210 atoms): 74 to 1,760 s each on 16 vCPUs (AMD EPYC, Intel Xeon).", "r²SCAN+rVV10 single point of a slab in our DFT code (210 atoms): 273 s on 60 vCPUs (AMD EPYC).", "r²SCAN+rVV10 single point of a slab in our DFT code, 2 runs (90 to 120 atoms): 116 to 156 s each on 16 vCPUs (AMD EPYC, Intel Xeon)."]}